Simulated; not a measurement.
{"property": "ideal shear strength", "host": "AlN", "host_structure": "wurtzite", "load": "shear on (1 0 -1 0) along [-1 2 -1 0]", "guest": "O on 1 of 8 N sites", "cell": "Al8N7O", "series": ["The ideal strength of wurtzite AlN in shear on (1 0 -1 0) along [-1 2 -1 0], with a guest on 1 of 8 N sites", "The ideal strength of wurtzite AlN in shear on (1 0 -1 0) along [-1 2 -1 0], by its share of O on N sites"], "definition": "The crystal's (1 0 -1 0) planes, whose normal is z, are sheared evenly towards [-1 2 -1 0], which is x, with its atoms and the other five stresses relaxed. The guests form an ordered, neutral superlattice, whether or not so much would dissolve. Its planes of guests can set the peak, so a random solution's strength may be quite different. The ideal strength is the first peak of the true stress against the engineering strain, along a path that keeps the cell's periodicity and the symmetry that the load leaves. It is an upper bound for a crystal with no defects, and real ones usually fail far below it. But where a guest's first peak comes at under 65% of the strain of the pure host's, its path is followed on, and a clearly higher peak is given in its place, unless the cell keeps a strain of over 5% along the load, or a change in energy of over 0.2 eV, once it's unloaded from there.", "method": "r²SCAN, PBEsol and RPBE each relaxed the crystal and followed its own path, in VASP 6.6.1 (a patched build), in a cell of 16 atoms with 576 k-points and Gaussian smearing of 0.1 eV. All values are from plane waves to 600 eV and the PAW datasets Al, N_GW_new and O_GW_new. Stresses were corrected for the basis's Pulay stress. An optimiser of ours relaxed whatever the load's symmetry leaves free, until what was left should change the stress by about 1% or 0.02 GPa, though a point, even the peak, can be some 6% high where the crystal is about to give way. The highest point was then nudged, within that symmetry, and relaxed again more tightly. A fall of under 2% or 0.1 GPa isn't counted as a peak. The peak is the highest calculated point, so its strain can be off by half a step, and its stress can be about 2% low. HSE06 is a single point at r²SCAN's peak, on 18 k-points. Its stress is the slope of its energy along that path, with r²SCAN's change to the finer mesh added, so it only estimates its own peak. The runs had collinear spin, from a moment on the guest. With no load, the cell was also relaxed from a shake, which lowered it by 0.13 eV and was kept. It was then relaxed with each unlike bond of the guest pulled open by 1 Å, which found nothing over 0.01 eV lower. A first path then led to a form that is 0.02 eV lower with no load, from which these paths start instead. The pure host's path, on its own usual k-mesh, was tested near its highest stress, and further back if it was unstable there. The test took the phonons by finite displacements (Phonopy), at the 8 wavevectors of a supercell of 32 atoms with 64 k-points, and long waves in every direction from the elastic constants under that stress. It misses instabilities at other wavevectors, and any that has healed by that strain. Wavevectors are in the conventional cell's reciprocal vectors. Gaps are those on the k-mesh. There is no spin–orbit coupling, zero-point motion or temperature.", "known_errors": "Values of this sort haven't been checked against measurements. In a sample of cases, a finer k-mesh with less smearing moved most peaks by under 1%, but several metals' by up to 7%. Where a curve pauses, the mesh can also decide whether that pause counts as the first peak, and so change the value severalfold. Single points in a second code, our DFT code, on the same structures gave most peak stresses within 2%, and all over 1 GPa within 6%. Where PBEsol's peak was estimated in the same way as HSE06's, as a test, it missed that functional's own by 1% at the median, but by over 10% in a few cases. With free carriers the first slope is less certain than the peak. On the finer mesh with less smearing it rose by 6% with B in Si, though it didn't move with Si in AlN.", "doubts": ["Some of these results are doubtful; see the notes after them."], "peak_stress_GPa": {"r2SCAN": 17.6, "PBEsol": 15.0, "RPBE": 15.9, "HSE06": 17.3}, "agreement": "The methods span 2.6 GPa, or 16% of their mean size.", "strain_at_the_peak_percent": {"r2SCAN": 22.6, "PBEsol": 22.5, "RPBE": 24.1}, "how_the_path_ends": {"r2SCAN and PBEsol": "The stress passes through a smooth peak.", "RPBE": "The stress has a first peak of 6.29 GPa at a strain of 6.1%, where the guest probably rearranges, and then climbs higher. The stress passes through a smooth peak. Unloaded from the later peak, the cell returns to its unstrained shape and energy."}, "earlier_instability": "Whether a distortion that the path forbids sets in earlier wasn't tested. In r²SCAN, in the pure host, no tested phonon or long wave is clearly unstable at a strain of 21.0%, where the stress is 99% of its highest.", "pure_host_peak_stress_on_the_same_k_points_GPa": {"r2SCAN": 19.9, "PBEsol": 16.8, "RPBE": 18.0}, "change_from_the_pure_host_percent": {"r2SCAN": -11.4, "PBEsol": -11.0, "RPBE": -11.7}, "agreement_on_the_change": "The methods agree on the sign. They span 0.7 percentage points, or 6% of their mean size.", "unstrained_crystal": {"space_group": "Cm (8)", "conventional_cell_to_which_the_indices_refer_as_a_mean_over_the_supercell": {"r2SCAN": {"a_ang": 3.089, "b_ang": 3.124, "c_ang": 5.047, "alpha": 88.09, "gamma": 119.62}, "PBEsol": {"a_ang": 3.117, "c_ang": 5.06, "gamma": 120.0}, "RPBE": {"a_ang": 3.152, "c_ang": 5.122, "gamma": 120.0}}, "volume_that_the_guest_adds_good_to_about_1_r2SCAN_ang3": 3.1, "guest_moment_r2SCAN_muB": 0.12, "structure_r2SCAN": {"cell_ang": [[0.168, 5.044, 0.0], [-3.054, 0.102, 5.37], [3.195, 0.102, 5.37]], "atoms_ang": ["Al -1.302 4.959 6.270", "Al 0.110 2.525 1.789", "N 0.167 4.424 1.807", "Al 1.848 5.223 6.267", "Al 0.245 2.813 7.190", "N 1.721 2.081 6.272", "N 0.320 4.723 7.196", "Al 0.230 5.086 3.584", "Al -1.415 2.576 4.471", "N 0.136 1.951 3.590", "N -1.340 4.474 4.457", "Al 0.311 5.274 8.970", "Al 1.707 2.643 4.470", "N 0.199 2.131 8.948", "N 1.796 4.553 4.485", "O -1.725 1.728 6.090"]}}, "path_r2SCAN": {"columns": ["strain_percent", "stress_GPa", "energy_meV_per_atom", "volume_change_percent", "strain_along_z_percent", "the_Al–N_bond_that_stretches_most_ang", "gap_eV", "moment_muB_per_cell"], "rows": ["0.0 | 0.0 | 0.0 | 0.0 | 0.0 | 1.896 | 0.0 | 0.99", "1.4 | 1.49 | 0.7 | 0.1 | 0.2 | 1.909 | 0.0 | 1.0", "3.5 | 3.81 | 4.4 | 0.1 | 0.4 | 1.923 | 0.0 | 1.0", "7.0 | 7.54 | 17.5 | 0.2 | 0.9 | 1.943 | 0.0 | 1.0", "10.5 | 10.9 | 39.0 | 0.2 | 1.6 | 1.962 | 0.14 | 1.0", "14.0 | 13.8 | 67.8 | 0.0 | 2.3 | 1.98 | 0.18 | 1.0", "17.5 | 16.1 | 102.6 | -0.3 | 2.9 | 1.998 | 0.21 | 1.0", "21.0 | 17.5 | 141.8 | -0.9 | 3.6 | 2.01 | 0.24 | 1.0", "22.6 | 17.6 | 160.8 | -1.3 | 3.9 | 2.011 | 0.25 | 1.0", "24.5 | 17.4 | 183.2 | -1.8 | 4.2 | 2.009 | 0.26 | 1.0"]}, "path_PBEsol_strain_percent_and_stress_GPa": "0.0 0.0; 1.4 1.5; 3.5 3.73; 7.0 7.22; 10.5 10.3; 14.0 12.6; 17.5 14.0; 21.0 14.9; 22.5 15.0; 24.5 14.8; 28.0 13.6", "path_RPBE_strain_percent_and_stress_GPa": "0.0 0.01; 1.4 1.49; 3.5 3.7; 5.2 5.48; 6.1 6.29; 6.6 5.92; 10.1 8.47; 11.8 9.91; 13.6 11.2; 17.1 13.5; 20.6 15.2; 24.1 15.9; 25.8 15.7; 27.6 14.7", "at_the_highest_stress_r2SCAN": {"space_group": "P1 (1)", "stresses_xx_yy_zz_yz_xz_xy_GPa_tension_positive": [-0.01, -0.01, -0.01, 0.0, 17.6, 0.0], "bonds_in_the_cell_with_their_lengths_unstrained_and_here_ang": ["1 Al–N: 1.90 to 2.01", "1 Al–N: 1.93 to 2.04", "1 Al–N: 1.88 to 1.96", "1 Al–N: 1.88 to 1.95", "1 Al–N: 1.91 to 1.97", "1 Al–N: 1.88 to 1.93", "1 Al–N: 1.90 to 1.95", "16 more sets", "1 Al–N: 1.90 to 1.86", "2 Al–N: 1.89 to 1.85", "1 Al–O: 1.85 to 1.80"], "structure": {"cell_ang": [[0.216, 4.982, 0.0], [-1.723, 0.123, 5.579], [4.29, 0.123, 5.579]], "atoms_ang": ["Al 0.279 4.923 6.434", "Al 0.601 2.502 1.822", "N 0.528 4.402 1.915", "Al 3.277 5.192 6.536", "Al 1.880 2.825 7.610", "N 3.173 2.102 6.496", "N 1.843 4.730 7.601", "Al 1.141 5.019 3.659", "Al -0.392 2.539 4.551", "N 1.085 1.938 3.606", "N -0.327 4.408 4.673", "Al 2.397 5.228 9.336", "Al 2.630 2.621 4.743", "N 2.327 2.133 9.296", "N 2.650 4.534 4.788", "O -0.178 1.720 6.141"]}}, "gaps_there_on_HSE06's_mesh_eV": {"HSE06": 0.63, "r2SCAN": 0.28}, "notes_on_the_results": {"doubts": ["In PBEsol the cell's moment is under 0.5 μB with no load and under 0.5 at the highest stress, where r²SCAN starts with 1.0, so it may follow another magnetic state.", "In RPBE the structure changes abruptly, or the stress dips, just past 6.1% strain and 6.29 GPa, so its highest stress may be another form's.", "In RPBE the cell's moment is under 0.5 μB with no load and 0.9 at the highest stress, where r²SCAN starts with 1.0, so it may follow another magnetic state.", "The guest's cell distorts with no load, and only one of that distortion's orientations to the load was followed."]}, "run_times": ["r²SCAN relaxation of the crystal, in VASP, 2 runs (4 atoms): 35 to 196 s each on 16 vCPUs (AMD EPYC).", "r²SCAN relaxations of the crystal with its guest, in VASP (16 atoms): 10,299 s on 32 vCPUs (AMD EPYC).", "r²SCAN relaxation of the crystal, in VASP, 3 runs (16 atoms): 1,244 to 4,260 s each on 32 vCPUs (AMD EPYC).", "r²SCAN relaxations along the path, in VASP, 12 runs (16 atoms): 1,239 to 7,269 s each on 32 vCPUs (AMD EPYC, Intel Xeon).", "r²SCAN relaxations along the path, in VASP, 4 runs (4 atoms): 451 to 1,229 s each on 16 vCPUs (AMD EPYC, Intel Xeon).", "r²SCAN phonons and stiffness of the unstrained crystal, in VASP (32 atoms): 849 s on 32 vCPUs (AMD EPYC).", "r²SCAN phonons and stiffness of the strained crystal, in VASP (32 atoms): 3,470 s on 32 vCPUs (AMD EPYC).", "HSE06 single point at the peak, in VASP (16 atoms): 507 s on 32 vCPUs (Intel Xeon).", "r²SCAN single point at the peak, in VASP (16 atoms): 49 s on 32 vCPUs (AMD EPYC).", "PBEsol relaxation of the crystal, in VASP (16 atoms): 2,040 s on 32 vCPUs (Intel Xeon).", "PBEsol relaxations along the path, in VASP, 6 runs (16 atoms): 1,402 to 1,957 s each on 32 vCPUs (AMD EPYC).", "PBEsol relaxation of the crystal, in VASP (4 atoms): 33 s on 16 vCPUs (AMD EPYC).", "PBEsol relaxations along the path, in VASP (4 atoms): 653 s on 16 vCPUs (AMD EPYC).", "RPBE relaxation of the crystal, in VASP, 2 runs (16 atoms): 3,122 to 4,927 s each on 32 vCPUs (AMD EPYC).", "RPBE relaxations along the path, in VASP, 15 runs (16 atoms): 841 to 4,185 s each on 32 vCPUs (AMD EPYC, Intel Xeon).", "RPBE relaxation of the crystal, in VASP (4 atoms): 41 s on 16 vCPUs (Intel Xeon).", "RPBE relaxations along the path, in VASP (4 atoms): 674 s on 16 vCPUs (AMD EPYC)."]}